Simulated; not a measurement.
{"material": "C2/m Ta₂Te₃(20-1) on P-3m1 Pr₂O₂Se(0001)", "family": "metals on semiconductors and insulators", "design": {"substrate": "Pr2O2Se", "film": "Ta2Te3", "fit": 1}, "method": "One abrupt interface between two stoichiometric slabs in vacuum, at 0 K, with the film strained to the substrate. Indices are on the axes of each space group's standard setting. Each crystal was relaxed beforehand in r²SCAN+rVV10 in VASP. The learned potential PET-MAD ranked its faces and endings, and with D3 chose the arrangement, and but for magnetic metals and some other magnets set the film's thinning and inner displacements and each slab's far face, which DFT holds as they are. r²SCAN+rVV10 in our DFT code (PAW, 480 eV, dipole correction) relaxed up to 6 Å on each side of the interface, and the same atoms of each slab alone, for up to three pairs of endings. The values are those of the pair with the highest work of separation less the cost of its two cuts, which is the potential's less what the bare slabs gain in DFT. Band edges are those of the unstrained bulk crystals in HSE06, plus any spin–orbit shift from r²SCAN in VASP, lined up by the atoms' potentials in each slab's middle, and followed to the interface along any field there.", "check_against_measurements": {"summary": "The barriers were compared with published measurements on 249 pairs, whatever face was measured and with a pair's two barriers related by its measured gap, and were 0.45 eV off for electrons and 0.53 for holes (root mean square), with the largest misses on wide gaps. Their differences between two substrates under one metal beat predicting none, though for electrons only narrowly without the gaps of over 5 eV, but those between two metals on one substrate didn't: they were 0.44 eV off against 0.38, though 70% of those measured at 0.2 eV or more had the right sign. The works were compared with those of 62 pairs, mostly from liquid drops on ceramics or glass and then raised by 28% (the median by which the solid metals' calculated surface energies exceed their liquids' measured surface tensions), and were 0.76 J/m² too high on average, most of all on nitrides, SiC and diamond, and their differences were worse than predicting none (1.04 against 0.54 J/m²). The dipole is unchecked. Where two metals' barriers were calculated to differ by 0.65 eV or more, the measured difference was typically a third of that, so a ranking of metals is the calculation's, and may not hold in real contacts. The 25 electron barriers that were calculated at 0.6 eV or less, with 1.5 eV or more for holes, were 0.5 eV too low on average. About a fifth of the library was added after this comparison: most of its magnets, ordered alloys and semimetals, every crystal of over 24 atoms, and those with Pr, Nd or a noble gas. Eleven electron barriers with those metals, seven of them Cr's, were then 0.77 eV off, or 0.43 without Cr on BN, which was 2.2 eV too low. Three more were stopped unfinished.", "properties": {"electron barrier": {"bar": "missed, with an error in a change of substrate of 0.63 eV, against a bar of 0.40 and 1.31 for predicting no change", "least_change_taken_as_resolved": "0.65 eV"}, "hole barrier": {"bar": "missed, with an error in a change of substrate of 0.80 eV, against a bar of 0.40 and 1.71 for predicting no change", "least_change_taken_as_resolved": "0.8 eV"}}, "failed": {"a barrier's change between two metals on one substrate": "an error of 0.44 eV, against a bar of 0.40 and 0.38 for predicting no change", "work of separation": "an error in a change of 1.04 J/m², against a bar of 0.45 and 0.54 for predicting no change"}}, "known_limit": "Against measurements of liquid metals on crystals with a gap, this method's works of separation did worse than predicting no change. They are those of ideal, clean faces, and can be many times the measured ones, above all on diamond, SiC and nitrides.", "warnings": ["The 4f electrons of Pr are held in the core, as for a trivalent atom, by pslibrary's PAW files with an added f projector that was set by agreement with VASP.", "In real Pr₂O₂Se, 4f levels can lie inside this gap, which may then be narrower, and neither code has them.", "Nothing tests how far the two crystals would react in time, or whether this interface could be grown. Other faces, endings or oxygen contents can give very different values."], "caution": "Some of these results are doubtful; see the notes after them.", "substrate": {"formula": "Pr2O2Se", "space_group": "P-3m1", "lattice_lengths_A": [4.028, 4.028, 7.082], "face": "(0001)", "cells_in_the_ending": 1, "outer_planes_before_relaxing": "O, Pr at 0.6 Å, Se at 2.7 Å", "on_the_relaxed_bare_face": "each element's outermost atom lies at a depth of 0.0 Å for O, 0.6 Å for Pr and 2.6 Å for Se", "hse06_gap_eV": 3.0, "r2scan_rvv10_gap_without_spin_orbit_coupling_eV": 2.47, "spin_orbit_coupling_included": true, "bare_ionisation_energy_eV": 4.85, "bare_electron_affinity_eV": 1.85}, "film": {"formula": "Ta2Te3", "space_group": "C2/m", "lattice_lengths_A": [14.65, 3.519, 12.299], "face": "(20-1)", "cells_in_the_ending": 1, "outer_planes_before_relaxing": "Te, Te₂ at 0.8 Å, Ta at 1.9 Å, Ta at 2.3 Å", "on_the_relaxed_bare_face": "each element's outermost atom lies at a depth of 0.0 Å for Te and 1.9 Å for Ta", "note": "The lattice lengths are the unstrained crystal's, and the bare levels the strained film's.", "bare_work_function_eV": 4.86}, "fit": "3 cells of Ta₂Te₃(20-1) on 8 of Pr₂O₂Se(0001), with [010] along [5-4-10], in 112.4 Å² and 180 atoms; the film is strained by +3.4% and +0.3% in the plane and −1.4% along its normal", "values": {"electron_barrier_eV": 2.78, "hole_barrier_eV": 0.22, "work_of_separation_J_per_m2": 0.35, "shortest_distance_across_A": 3.14, "interface_dipole_eV": 0.22}, "standard_errors": {}, "definitions": {"electron_barrier_eV": "The substrate's conduction edge less the Fermi level.", "hole_barrier_eV": "The Fermi level less the substrate's valence edge.", "work_of_separation_J_per_m2": "The energy to part the interface into two relaxed slabs, with the film still strained.", "shortest_distance_across_A": "The shortest distance between an atom of the substrate and one of the film.", "interface_dipole_eV": "How far joining raises the film's levels against the substrate's, from where a common vacuum level puts them."}, "search": ["the learned potential PET-MAD, with D3's dispersion, relaxed 32 placings, and has a work of separation of 0.58 J/m² for this one", "Pr₂O₂Se ends, before relaxing and in one cell of its face, in O, Pr at 0.6 Å, Se at 2.7 Å", "Ta₂Te₃ ends, before relaxing and in one cell of its face, in Te, Te₂ at 0.8 Å, Ta at 1.9 Å, Ta at 2.3 Å", "the potential has no spin, and was given La in place of Pr"], "other_endings": [], "bonding": "shortest distance across 3.14 Å (Te–O, the film's atom first); contacts within 1.17 times their covalent radii and 0.7 Å of both atoms' shortest: Te–Pr 5.3 per nm² at 3.46–3.97 Å", "structure": {"cell_A": [[-2.014, 10.466, 0.0], [-10.071, -3.489, 0.0], [0.0, 0.0, 48.0]], "symbols": "O Pr Se Pr O O Pr Se Pr O O Pr Se Pr O O Pr Se Pr O O Pr Se Pr O O Pr Se Pr O O Pr Se Pr O O Pr Se Pr O O Pr Se Pr O O Pr Se Pr O O Pr Se Pr O O Pr Se Pr O O Pr Se Pr O O Pr Se Pr O O Pr Se Pr O O Pr Se Pr O O Pr Se Pr O O Pr Se Pr O O Pr Se Pr O O Pr Se Pr O O Pr Se Pr O O Pr Se Pr O O Pr Se Pr O O Pr Se Pr O Te Te Te Ta Ta Ta Ta Te Te Te Te Te Te Ta Ta Ta Ta Te Te Te Te Te Te Ta Ta Ta Ta Te Te Te Te Te Te Ta Ta Ta Ta Te Te Te Te Te Te Ta Ta Ta Ta Te Te Te Te Te Te Ta Ta Ta Ta Te Te Te", "substrate_atoms": 120, "positions_from_the_learned_potential_A": [[-8.06, 2.32, 6.97], [-6.05, 1.16, 7.53], [-8.06, 0.0, 9.62], [-8.06, 2.33, 11.71], [-6.04, 1.16, 12.33], [-8.06, 2.33, 14.1], [-6.04, 1.16, 14.72], [-8.06, -0.0, 16.76], [-8.06, 2.33, 18.79], [-6.04, 1.16, 19.41], [-8.06, 2.33, 21.19], [-6.04, 1.17, 21.85], [-8.04, 0.02, 23.86], [-8.07, 2.33, 26.04], [-6.05, 1.15, 26.53], [-10.07, 5.81, 6.97], [-8.06, 4.65, 7.53], [-10.07, 3.49, 9.62], [-10.07, 5.81, 11.71], [-8.06, 4.65, 12.33], [-10.07, 5.81, 14.1], [-8.06, 4.65, 14.72], [-10.07, 3.49, 16.76], [-10.07, 5.81, 18.79], [-8.06, 4.65, 19.41], [-10.07, 5.81, 21.19], [-8.06, 4.65, 21.85], [-10.07, 3.49, 23.88], [-10.06, 5.8, 25.98], [-8.05, 4.64, 26.48], [-4.03, 2.32, 6.97], [-2.02, 1.16, 7.53], [-4.03, 0.0, 9.62], [-4.03, 2.33, 11.71], [-2.01, 1.16, 12.33], [-4.03, 2.33, 14.1], [-2.01, 1.16, 14.72], [-4.03, -0.0, 16.76], [-4.03, 2.33, 18.79], [-2.01, 1.16, 19.41], [-4.03, 2.33, 21.19], [-2.02, 1.16, 21.85], [-4.02, 0.01, 23.91], [-4.03, 2.33, 26.07], [-1.98, 1.19, 26.46], [-6.04, 5.81, 6.97], [-4.03, 4.65, 7.53], [-6.04, 3.49, 9.62], [-6.04, 5.81, 11.71], [-4.03, 4.65, 12.33], [-6.04, 5.81, 14.1], [-4.03, 4.65, 14.72], [-6.04, 3.49, 16.76], [-6.04, 5.81, 18.79], [-4.03, 4.65, 19.41], [-6.04, 5.81, 21.19], [-4.04, 4.65, 21.85], [-6.05, 3.48, 23.9], [-6.05, 5.82, 26.04], [-4.08, 4.64, 26.5], [-6.04, -1.16, 6.97], [-6.05, 8.14, 7.53], [-8.06, 6.98, 9.62], [-6.04, -1.16, 11.71], [-6.04, 8.14, 12.33], [-6.04, -1.16, 14.1], [-6.04, 8.14, 14.72], [-8.06, 6.98, 16.76], [-6.04, -1.16, 18.79], [-6.04, 8.14, 19.41], [-6.04, -1.16, 21.19], [-6.04, 8.15, 21.85], [-8.04, 6.98, 23.88], [-6.03, -1.16, 26.03], [-6.03, 8.13, 26.56], [-10.07, -1.16, 6.97], [-8.06, -2.33, 7.53], [-0.0, 0.0, 9.62], [-10.07, -1.16, 11.71], [-8.06, -2.33, 12.33], [-10.07, -1.16, 14.1], [-8.06, -2.33, 14.72], [0.0, 0.0, 16.76], [-10.07, -1.16, 18.79], [-8.06, -2.33, 19.41], [-10.07, -1.16, 21.19], [-8.06, -2.33, 21.84], [-2.02, 10.45, 23.87], [-10.06, -1.17, 25.92], [-8.0, -2.3, 26.38], [-2.02, 5.81, 6.97], [-10.07, 1.16, 7.53], [-2.02, 3.49, 9.62], [-2.01, 5.81, 11.71], [-10.07, 1.16, 12.33], [-2.01, 5.81, 14.1], [-10.07, 1.16, 14.72], [-2.01, 3.49, 16.76], [-2.01, 5.81, 18.79], [-10.07, 1.16, 19.41], [-2.01, 5.81, 21.19], [-10.08, 1.16, 21.85], [-2.05, 3.5, 23.88], [-2.02, 5.82, 26.05], [-10.11, 1.18, 26.35], [-4.03, 9.3, 6.97], [-2.02, 8.14, 7.53], [-4.03, 6.98, 9.62], [-4.03, 9.3, 11.71], [-2.01, 8.14, 12.33], [-4.03, 9.3, 14.1], [-2.01, 8.14, 14.72], [-4.03, 6.98, 16.76], [-4.03, 9.3, 18.79], [-2.01, 8.14, 19.41], [-4.03, 9.3, 21.19], [-2.02, 8.14, 21.84], [-4.04, 6.99, 23.9], [-4.02, 9.3, 26.08], [-2.03, 8.16, 26.45], [-5.7, 0.44, 41.03], [-4.09, 9.71, 40.3], [-9.01, -1.92, 40.19], [-6.37, -1.49, 39.15], [-4.08, 0.68, 38.76], [-1.14, 1.21, 38.42], [-8.92, -0.1, 38.08], [-6.3, 0.33, 37.04], [-2.48, -0.84, 36.88], [-9.55, -2.03, 36.18], [-4.99, -1.19, 33.79], [-2.01, 1.09, 33.16], [-8.9, -0.06, 33.02], [-6.28, 0.38, 31.87], [-3.33, -0.97, 31.58], [-1.04, 3.02, 31.28], [-8.1, -1.75, 30.98], [-5.52, -1.29, 29.75], [-2.42, 1.01, 29.74], [-9.4, -0.21, 29.07], [-7.04, 7.42, 41.03], [-3.42, 6.22, 40.3], [-10.36, 5.05, 40.19], [-7.72, 5.49, 39.15], [-5.43, 7.66, 38.76], [-2.48, 8.19, 38.42], [-10.26, 6.87, 38.08], [-7.64, 7.31, 37.04], [-3.82, 6.14, 36.88], [-10.9, 4.95, 36.18], [-6.33, 5.79, 33.79], [-3.34, 8.06, 33.13], [-10.26, 6.88, 33.04], [-7.62, 7.34, 31.86], [-4.65, 6.0, 31.56], [-2.42, 10.04, 31.29], [-9.45, 5.25, 30.94], [-6.85, 5.69, 29.73], [-3.73, 7.99, 29.69], [-10.85, 6.82, 29.09], [-6.37, 3.93, 41.03], [-2.74, 2.73, 40.3], [-9.68, 1.57, 40.19], [-7.04, 2.0, 39.15], [-4.75, 4.17, 38.76], [-1.81, 4.7, 38.42], [-9.59, 3.38, 38.08], [-6.97, 3.82, 37.04], [-3.15, 2.65, 36.88], [-10.23, 1.46, 36.18], [-5.66, 2.3, 33.79], [-2.62, 4.59, 33.13], [-9.58, 3.41, 33.01], [-6.94, 3.88, 31.87], [-4.0, 2.57, 31.58], [-1.71, 6.56, 31.24], [-8.77, 1.76, 30.91], [-6.18, 2.22, 29.76], [-2.97, 4.5, 29.7], [-10.1, 3.34, 29.01]], "relaxed_positions_A": [[-8.06, 2.32, 6.97], [-6.05, 1.16, 7.53], [-8.06, 0.0, 9.62], [-8.06, 2.33, 11.71], [-6.04, 1.16, 12.33], [-8.06, 2.33, 14.1], [-6.04, 1.16, 14.72], [-8.06, 0.0, 16.76], [-8.06, 2.33, 18.79], [-6.04, 1.16, 19.41], [-8.06, 2.33, 21.19], [-6.04, 1.16, 21.8], [-8.04, 0.02, 23.83], [-8.05, 2.34, 25.88], [-6.04, 1.18, 26.48], [-10.07, 5.81, 6.97], [-8.06, 4.65, 7.53], [-10.07, 3.49, 9.62], [-10.07, 5.81, 11.71], [-8.06, 4.65, 12.33], [-10.07, 5.81, 14.1], [-8.06, 4.65, 14.72], [-10.07, 3.49, 16.76], [-10.07, 5.81, 18.79], [-8.06, 4.65, 19.41], [-10.07, 5.81, 21.19], [-8.06, 4.65, 21.8], [-10.07, 3.49, 23.83], [-10.07, 5.82, 25.86], [-8.05, 4.66, 26.45], [-4.03, 2.32, 6.97], [-2.02, 1.16, 7.53], [-4.03, 0.0, 9.62], [-4.03, 2.33, 11.71], [-2.01, 1.16, 12.33], [-4.03, 2.33, 14.1], [-2.01, 1.16, 14.72], [-4.03, 0.0, 16.76], [-4.03, 2.33, 18.79], [-2.01, 1.16, 19.41], [-4.03, 2.33, 21.19], [-2.02, 1.16, 21.8], [-4.02, 0.0, 23.85], [-4.03, 2.34, 25.89], [-2.0, 1.18, 26.43], [-6.04, 5.81, 6.97], [-4.03, 4.65, 7.53], [-6.04, 3.49, 9.62], [-6.04, 5.81, 11.71], [-4.03, 4.65, 12.33], [-6.04, 5.81, 14.1], [-4.03, 4.65, 14.72], [-6.04, 3.49, 16.76], [-6.04, 5.81, 18.79], [-4.03, 4.65, 19.41], [-6.04, 5.81, 21.19], [-4.03, 4.65, 21.8], [-6.04, 3.49, 23.85], [-6.05, 5.83, 25.9], [-4.05, 4.66, 26.45], [-6.04, -1.16, 6.97], [-6.05, 8.14, 7.53], [-8.06, 6.98, 9.62], [-6.04, -1.16, 11.71], [-6.04, 8.14, 12.33], [-6.04, -1.16, 14.1], [-6.04, 8.14, 14.72], [-8.06, 6.98, 16.76], [-6.04, -1.16, 18.79], [-6.04, 8.14, 19.41], [-6.04, -1.16, 21.19], [-6.04, 8.14, 21.8], [-8.04, 6.98, 23.84], [-6.03, -1.15, 25.89], [-6.04, 8.15, 26.49], [-10.07, -1.16, 6.97], [-8.06, -2.33, 7.53], [-0.0, 0.0, 9.62], [-10.07, -1.16, 11.71], [-8.06, -2.33, 12.33], [-10.07, -1.16, 14.1], [-8.06, -2.33, 14.72], [0.0, 0.0, 16.76], [-10.07, -1.16, 18.79], [-8.06, -2.33, 19.41], [-10.07, -1.16, 21.19], [-8.06, -2.32, 21.8], [-2.02, 10.46, 23.83], [-10.07, -1.15, 25.83], [-8.03, -2.3, 26.38], [-2.02, 5.81, 6.97], [-10.07, 1.16, 7.53], [-2.02, 3.49, 9.62], [-2.01, 5.81, 11.71], [-10.07, 1.16, 12.33], [-2.01, 5.81, 14.1], [-10.07, 1.16, 14.72], [-2.01, 3.49, 16.76], [-2.01, 5.81, 18.79], [-10.07, 1.16, 19.41], [-2.01, 5.81, 21.19], [-10.07, 1.16, 21.8], [-2.03, 3.5, 23.83], [-2.03, 5.83, 25.88], [-10.09, 1.18, 26.38], [-4.03, 9.3, 6.97], [-2.02, 8.14, 7.53], [-4.03, 6.98, 9.62], [-4.03, 9.3, 11.71], [-2.01, 8.14, 12.33], [-4.03, 9.3, 14.1], [-2.01, 8.14, 14.72], [-4.03, 6.98, 16.76], [-4.03, 9.3, 18.79], [-2.01, 8.14, 19.41], [-4.03, 9.3, 21.19], [-2.02, 8.14, 21.8], [-4.04, 6.99, 23.85], [-4.03, 9.31, 25.91], [-2.02, 8.15, 26.43], [-5.7, 0.39, 41.09], [-4.09, 9.65, 40.35], [-9.02, -1.98, 40.24], [-6.37, -1.54, 39.2], [-4.08, 0.63, 38.81], [-1.14, 1.15, 38.47], [-8.92, -0.16, 38.14], [-6.3, 0.28, 37.09], [-2.48, -0.89, 36.93], [-9.56, -2.08, 36.24], [-4.99, -1.25, 33.84], [-2.02, 1.05, 33.18], [-8.91, -0.1, 33.08], [-6.25, 0.32, 31.9], [-3.37, -0.98, 31.62], [-1.0, 3.01, 31.34], [-8.15, -1.79, 31.02], [-5.48, -1.34, 29.79], [-2.36, 0.98, 29.8], [-9.44, -0.24, 29.1], [-7.04, 7.37, 41.09], [-3.42, 6.17, 40.35], [-10.36, 5.0, 40.24], [-7.72, 5.43, 39.2], [-5.43, 7.6, 38.81], [-2.48, 8.13, 38.47], [-10.26, 6.82, 38.14], [-7.64, 7.26, 37.09], [-3.83, 6.08, 36.93], [-10.9, 4.89, 36.24], [-6.33, 5.73, 33.84], [-3.36, 8.02, 33.17], [-10.26, 6.86, 33.1], [-7.59, 7.3, 31.9], [-4.71, 5.98, 31.61], [-2.35, 9.99, 31.35], [-9.5, 5.21, 31.0], [-6.83, 5.63, 29.79], [-3.71, 7.97, 29.77], [-10.83, 6.78, 29.11], [-6.37, 3.88, 41.09], [-2.75, 2.68, 40.35], [-9.69, 1.51, 40.24], [-7.05, 1.94, 39.2], [-4.76, 4.12, 38.81], [-1.81, 4.64, 38.47], [-9.59, 3.33, 38.14], [-6.97, 3.77, 37.09], [-3.15, 2.6, 36.93], [-10.23, 1.41, 36.24], [-5.66, 2.24, 33.84], [-2.67, 4.55, 33.16], [-9.58, 3.37, 33.07], [-6.92, 3.82, 31.91], [-4.04, 2.51, 31.62], [-1.67, 6.52, 31.32], [-8.83, 1.71, 30.97], [-6.16, 2.15, 29.8], [-3.0, 4.47, 29.78], [-10.13, 3.29, 29.07]], "largest_force_eV_per_A": 0.077}, "notes_on_the_results": {"warnings": ["The slab of Pr₂O₂Se carries a field, by which its levels are put 0.16 eV higher at the interface than in its middle. The values are less sure for that."]}, "run_times": ["structure search with the learned potential PET-MAD and D3 (180 atoms): 180 s on 16 vCPUs (AMD EPYC).", "r²SCAN+rVV10 potentials and edges of a bulk crystal in our DFT code (5 atoms): 7 s on 16 vCPUs (AMD EPYC).", "HSE06 band edges of a bulk crystal in our DFT code (5 atoms): 22 s on 16 vCPUs (AMD EPYC).", "r²SCAN+rVV10 relaxation of a slab in our DFT code, 3 runs (60 to 180 atoms): 78 to 3,123 s each on 16 vCPUs (AMD EPYC, Intel Xeon).", "r²SCAN+rVV10 single point of a slab in our DFT code (180 atoms): 905 s on 60 vCPUs (Intel Xeon).", "r²SCAN+rVV10 single point of a slab in our DFT code, 2 runs (60 to 120 atoms): 102 to 166 s each on 16 vCPUs (Intel Xeon)."]}